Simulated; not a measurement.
{"title": "B dissolved in ordered TiAlN₂, between its sites and at its vacancies", "series": ["B in conducting nitrides, at vacancies", "B in conducting nitrides, between the sites", "Light impurities in ordered TiAlN₂, at Al vacancies", "Light impurities in ordered TiAlN₂, at N vacancies", "Light impurities in ordered TiAlN₂, at Ti vacancies", "Light impurities in ordered TiAlN₂, between the sites"], "method": "Plane-wave PAW DFT in VASP 6.6.1, in a neutral periodic cell of the ideal crystal, of fixed size, with no spin–orbit coupling. The supercells have no spin, though PBEsol tested the guest's main structures for a moment. The learned potentials PET-OMat-S 1.0 and PET-MAD-S 1.6 proposed structures and shaped the optimiser's steps, and give none of the values. r²SCAN relaxed them with quicker settings: a coarse 2×2×2 k-mesh, a smearing of 0.2 eV, a cutoff of 400 eV, and softer PAW datasets, some with fewer semicore shells. Those also gave the guest's force constants, by central differences with the host held still. Its final energies are single points at 500 eV, with the recommended or harder datasets, on a 5×5×5 mesh in the coarse mesh's density (Harris's energy), extrapolated from a smearing of 0.1 eV to none. For those each structure was given any symmetry that it had within 0.1 Å, and stretched to those datasets' lattice, which was relaxed at 800 eV. r²SCAN+rVV10, PBEsol and RPBE gave single points at those structures on the coarse mesh, stretched to each one's own lattice (for r²SCAN+rVV10 only to first order, by the pressure), and take r²SCAN's correction for the mesh and its force constants. Each relaxed its own gases and elements.", "search": "Each potential relaxed the guest from starts all over the crystal and within 2.8 Å of each vacancy, and shook the lowest forms. Forms with a neighbour of another element in the vacancy, and the guest at that neighbour's site, were also sought. r²SCAN screened the unlike low ones by single points, and relaxed the likeliest. A lower form can be missed, and the guest meets no other defect or guest. Twenty random cases were searched again, harder and from another seed but with the same potentials. They gave no lower interstitial, and one trap that was 0.04 eV lower. ", "definitions": "A solution energy is that of putting one guest atom in the crystal, in the lowest form found, and is positive where that costs energy. It's static unless it has the zero-point energies, of the guest and the gas alone. At a vacancy the guest may take the empty site or lie beside it, and the removed atom joins its own pure element (face-centred cubic Al; N₂ gas; hexagonal close-packed Ti), so those energies are lower in a crystal that is poor in that element, and the sites are not for one equilibrium. A binding energy is that gained when an interstitial guest meets a vacancy that is already there. A solubility is the guests per host atom in equilibrium with 1 bar of each named gas, for an ideal gas and guests that don't meet. Above about −2 it only says how far the guest's activity must fall for the solution to be dilute, and any compound that the guest forms with the host would cap it. Values at a temperature count the guest's own harmonic vibrations and its equivalent places, but not the host's vibrations, expansion, melting or changes of phase, which can be worth a decade or two. A relaxation volume is the defect's swelling of the crystal at a fixed shape: the rise in the cell's pressure times its volume, over the bulk modulus for an even scaling of the perfect crystal. A free crystal's can differ much where the crystal is anisotropic or its atoms shift under pressure, and a small one even in sign. The strain energy is roughly what the even swelling would release, and hasn't been taken off.", "known_errors": "We found no sound measurement for this sort of guest and host, so these values are unchecked. In tests, a still finer mesh moved solution and binding energies by up to 0.07 eV (6%) in eight cases, harder datasets at 600 eV by up to 0.04 eV (1%) in six, and a self-consistent density moved five solution energies by up to 0.03 eV (1%). Seventeen metals' vacancies were within 3% of a second program's. The fine mesh's own correction can be 0.6 eV (20 to 60%), so the other methods, which borrow it, aren't wholly independent. The cell's size wasn't tested. Relaxation volumes come from the coarse mesh, and were up to 12% off for five interstitials, and probably about 20% for copper's vacancy, though one doubtful test gave 50%.", "host": {"name": "ordered TiAlN₂", "structure": "rock salt with its two metals in the γ-LiFeO₂ order, as a model of the random alloy", "space_group": "I4_1/amd (141)", "r²SCAN lattice constants, Å": [4.155, 4.155, 8.318], "r²SCAN bulk modulus, under a uniform stretch with no relaxation, GPa": 278, "supercell": "128 sites, about 12 Å or more from their images", "formation energy, eV per atom": {"r²SCAN": -1.56, "r²SCAN+rVV10": -1.63, "PBEsol": -1.52, "RPBE": -1.14}, "r²SCAN mean Bader charges, e": {"Ti": 1.82, "Al": 2.46, "N": -2.14}}, "forms": {"as an interstitial": {"solution energy, eV": {"from α-rhombohedral B": {"static": {"r²SCAN": 5.82, "r²SCAN+rVV10": 5.87, "PBEsol": 5.16, "RPBE": 5.08}}, "from B₂H₆, leaving H₂": {"static": {"r²SCAN": 5.95, "r²SCAN+rVV10": 5.9, "PBEsol": 5.21, "RPBE": 5.21}, "with zero-point energies": {"r²SCAN": 5.66, "r²SCAN+rVV10": 5.61, "PBEsol": 4.93, "RPBE": 4.94}}}, "agreement": "r²SCAN, r²SCAN+rVV10, PBEsol and RPBE put the static solution energy from α-rhombohedral B from 5.08 to 5.87 eV, a spread of 14% of r²SCAN's value.", "log₁₀ of the solubility in this form": {"under B₂H₆ and H₂": {"100 °C": {"r²SCAN": -72.9, "r²SCAN+rVV10": -72.3, "PBEsol": -63.1, "RPBE": -63.2}, "400 °C": {"r²SCAN": -38.1, "r²SCAN+rVV10": -37.8, "PBEsol": -32.7, "RPBE": -32.7}, "800 °C": {"r²SCAN": -21.9, "r²SCAN+rVV10": -21.7, "PBEsol": -18.5, "RPBE": -18.6}}}, "r²SCAN's lowest form": {"form": "The guest lies 1.31 Å from the nearest site, which is one of Al.", "guest's nearest atoms' distances, Å": {"N": [1.53, 1.53, 1.54], "Al": [1.92]}, "guest's Bader charge, e": 1.4, "guest's Bader volume, Å³": 3.1, "quanta of the guest's vibrations, meV": [98, 100, 107], "relaxation volume, Å³": 10.2, "strain energy of the fixed cell, eV": 0.08, "atoms around the guest (x y z from it, Å)": "N 0.74 -0.72 -1.12; N 0.72 1.23 0.56; N -1.06 -0.75 0.82; Al 1.13 -1.16 1.03; Ti -1.40 1.41 0.71; Ti -1.38 -0.71 -1.43; Al 0.85 1.47 -1.44; N -1.37 1.38 -1.51; N 0.84 -0.78 2.80; N 0.82 -2.94 0.65; N 2.94 -0.80 0.86; Al -1.26 -0.75 2.82; Ti 0.80 1.33 2.80; Ti -1.31 -2.87 0.75; Ti 2.88 1.33 0.74; Al 0.76 -2.88 -1.34; Ti 2.88 -0.76 -1.36; N -1.29 -2.82 -1.44; N -1.29 1.32 2.90; N 2.86 1.33 -1.46"}}, "at the Al vacancy": {"lone vacancy's formation energy, eV": {"r²SCAN": 0.95, "r²SCAN+rVV10": 1.09, "PBEsol": 1.53, "RPBE": 0.77}, "solution energy, with the making of the vacancy, eV": {"from α-rhombohedral B": {"static": {"r²SCAN": 2.67, "r²SCAN+rVV10": 2.74, "PBEsol": 2.52, "RPBE": 2.19}}, "from B₂H₆, leaving H₂": {"static": {"r²SCAN": 2.8, "r²SCAN+rVV10": 2.78, "PBEsol": 2.57, "RPBE": 2.33}, "with zero-point energies": {"r²SCAN": 2.5, "r²SCAN+rVV10": 2.48, "PBEsol": 2.28, "RPBE": 2.04}}}, "binding energy, eV": {"static": {"r²SCAN": 4.1, "r²SCAN+rVV10": 4.21, "PBEsol": 4.16, "RPBE": 3.66}, "with zero-point energies": {"r²SCAN": 4.11, "r²SCAN+rVV10": 4.22, "PBEsol": 4.18, "RPBE": 3.67}}, "agreement": "r²SCAN, r²SCAN+rVV10, PBEsol and RPBE put the static binding energy from 3.66 to 4.21 eV, a spread of 13% of r²SCAN's value.", "log₁₀ of the vacancies per host atom that would trap half of the guests": {"100 °C": {"r²SCAN": -55.6, "r²SCAN+rVV10": -57.1, "PBEsol": -56.4, "RPBE": -49.6}, "400 °C": {"r²SCAN": -30.8, "r²SCAN+rVV10": -31.7, "PBEsol": -31.3, "RPBE": -27.5}, "800 °C": {"r²SCAN": -19.4, "r²SCAN+rVV10": -19.9, "PBEsol": -19.7, "RPBE": -17.3}}, "the lone vacancy, in r²SCAN": "Its lowest form found isn't the plain one. Site with no atom of its own within 0.7 Å: Ti (2.9 Å from the emptied site). An atom of Ti (0.0 Å from the emptied site) stands on a site of Al.", "in r²SCAN": {"form": "The guest lies 0.95 Å from the nearest site, which is one of Ti. Site with no atom of its own within 0.7 Å: Ti (0.9 Å from the guest). An atom of Ti (3.1 Å from the guest) stands on a site of Al.", "guest's nearest atoms' distances, Å": {"N": [1.5, 1.51, 1.53]}, "guest's Bader charge, e": 2.17, "guest's Bader volume, Å³": 2.2, "quanta of the guest's vibrations, meV": [76, 100, 106], "relaxation volume, Å³": 1.2, "strain energy of the fixed cell, eV": 0.0, "atoms around the guest (x y z from it, Å)": "N 1.32 0.47 -0.53; N -0.46 -1.37 -0.43; N -0.49 0.48 1.37; Al -0.56 -1.64 1.55; Ti 1.66 0.51 1.60; Al 1.61 -1.64 -0.58; N 1.58 -1.59 1.43; N -0.54 2.69 -0.52; N -2.70 0.52 -0.66; N -0.60 0.52 -2.85; Al -0.52 2.58 1.43; Al 1.44 2.59 -0.57; Al -2.60 -1.46 -0.59; Ti -2.65 0.51 1.46; Ti 1.51 0.51 -2.70; Ti -0.49 -1.50 -2.72; N 1.55 2.60 1.40; N -2.61 -1.56 1.38; N 1.54 -1.64 -2.55"}}, "at the N vacancy": {"lone vacancy's formation energy, eV": {"r²SCAN": 4.16, "r²SCAN+rVV10": 4.33, "PBEsol": 3.82, "RPBE": 3.12}, "solution energy, with the making of the vacancy, eV": {"from α-rhombohedral B": {"static": {"r²SCAN": 3.79, "r²SCAN+rVV10": 3.94, "PBEsol": 3.91, "RPBE": 3.02}}, "from B₂H₆, leaving H₂": {"static": {"r²SCAN": 3.91, "r²SCAN+rVV10": 3.98, "PBEsol": 3.96, "RPBE": 3.15}, "with zero-point energies": {"r²SCAN": 3.61, "r²SCAN+rVV10": 3.67, "PBEsol": 3.67, "RPBE": 2.86}}}, "binding energy, eV": {"static": {"r²SCAN": 6.2, "r²SCAN+rVV10": 6.26, "PBEsol": 5.07, "RPBE": 5.18}, "with zero-point energies": {"r²SCAN": 6.21, "r²SCAN+rVV10": 6.27, "PBEsol": 5.08, "RPBE": 5.19}}, "agreement": "r²SCAN, r²SCAN+rVV10, PBEsol and RPBE put the static binding energy from 5.07 to 6.26 eV, a spread of 19% of r²SCAN's value.", "log₁₀ of the vacancies per host atom that would trap half of the guests": {"100 °C": {"r²SCAN": -83.6, "r²SCAN+rVV10": -84.4, "PBEsol": -68.3, "RPBE": -69.8}, "400 °C": {"r²SCAN": -46.2, "r²SCAN+rVV10": -46.7, "PBEsol": -37.8, "RPBE": -38.6}, "800 °C": {"r²SCAN": -28.9, "r²SCAN+rVV10": -29.2, "PBEsol": -23.6, "RPBE": -24.1}}, "in r²SCAN": {"form": "The guest is on a site of N, 0.08 Å from its centre.", "guest's nearest atoms' distances, Å": {"Ti": [2.06, 2.06, 2.07], "Al": [2.07, 2.1, 2.1]}, "guest's Bader charge, e": -2.39, "guest's Bader volume, Å³": 14.1, "quanta of the guest's vibrations, meV": [90, 93, 97], "relaxation volume, Å³": 4.5, "strain energy of the fixed cell, eV": 0.01, "atoms around the guest (x y z from it, Å)": "Ti -2.06 0.00 0.01; Ti 2.06 0.00 0.01; Al 0.00 0.00 2.07; Ti 0.00 0.00 -2.07; Al 0.00 2.10 -0.03; Al 0.00 -2.10 -0.03; N 0.00 2.13 1.99; N 0.00 -2.13 1.99; N 0.00 -2.11 -2.05; N 0.00 2.11 -2.05; N 2.12 2.10 -0.12; N -2.12 -2.10 -0.12; N 2.12 -2.10 -0.12; N -2.12 2.10 -0.12; N 2.09 0.00 -2.20; N -2.09 0.00 -2.20; N -2.11 0.00 2.18; N 2.11 0.00 2.18"}}, "at the Ti vacancy": {"lone vacancy's formation energy, eV": {"r²SCAN": 2.19, "r²SCAN+rVV10": 2.36, "PBEsol": 2.95, "RPBE": 2.07}, "solution energy, with the making of the vacancy, eV": {"from α-rhombohedral B": {"static": {"r²SCAN": 4.0, "r²SCAN+rVV10": 4.1, "PBEsol": 4.02, "RPBE": 3.55}}, "from B₂H₆, leaving H₂": {"static": {"r²SCAN": 4.12, "r²SCAN+rVV10": 4.13, "PBEsol": 4.08, "RPBE": 3.68}, "with zero-point energies": {"r²SCAN": 3.82, "r²SCAN+rVV10": 3.84, "PBEsol": 3.79, "RPBE": 3.4}}}, "binding energy, eV": {"static": {"r²SCAN": 4.02, "r²SCAN+rVV10": 4.12, "PBEsol": 4.09, "RPBE": 3.6}, "with zero-point energies": {"r²SCAN": 4.03, "r²SCAN+rVV10": 4.13, "PBEsol": 4.1, "RPBE": 3.61}}, "agreement": "r²SCAN, r²SCAN+rVV10, PBEsol and RPBE put the static binding energy from 3.60 to 4.12 eV, a spread of 13% of r²SCAN's value.", "log₁₀ of the vacancies per host atom that would trap half of the guests": {"100 °C": {"r²SCAN": -54.4, "r²SCAN+rVV10": -55.9, "PBEsol": -55.3, "RPBE": -48.8}, "400 °C": {"r²SCAN": -30.2, "r²SCAN+rVV10": -31.0, "PBEsol": -30.7, "RPBE": -27.1}, "800 °C": {"r²SCAN": -19.0, "r²SCAN+rVV10": -19.5, "PBEsol": -19.3, "RPBE": -17.0}}, "the lone vacancy, in r²SCAN": "Its lowest form found isn't the plain one. Site with no atom of its own within 0.7 Å: Al (2.9 Å from the emptied site). An atom of Al (0.1 Å from the emptied site) stands on a site of Ti.", "in r²SCAN": {"form": "The guest lies 0.94 Å from the nearest site, which is one of Al. Site with no atom of its own within 0.7 Å: Al (0.9 Å from the guest). An atom of Al (2.3 Å from the guest) stands on a site of Ti.", "guest's nearest atoms' distances, Å": {"N": [1.5, 1.51, 1.51]}, "guest's Bader charge, e": 2.17, "guest's Bader volume, Å³": 2.2, "quanta of the guest's vibrations, meV": [78, 104, 105], "relaxation volume, Å³": -1.4, "strain energy of the fixed cell, eV": 0.0, "atoms around the guest (x y z from it, Å)": "N -0.50 -0.51 -1.32; N 1.39 -0.44 0.38; N -0.43 1.34 0.54; Al 1.62 1.57 0.55; Al 1.62 -0.56 -1.60; Ti -0.57 1.57 -1.67; N 1.56 1.53 -1.64; N -0.54 -0.59 2.63; N -2.77 -0.58 0.42; N -0.55 -2.80 0.63; Al -0.51 1.43 2.57; Ti -2.66 1.44 0.52; Ti 1.49 -0.62 2.62; Al -2.63 -0.57 -1.51; Ti -0.53 -2.66 -1.48; Ti 1.47 -2.67 0.52; N 1.54 1.50 2.63; N -2.62 1.51 -1.67; N 1.54 -2.63 -1.65"}}}, "run_times": ["a perfect crystal, relaxed in r²SCAN in VASP, 5 runs (1 to 12 atoms): 50 to 2,509 s each on 32 vCPUs (AMD EPYC, Intel Xeon).", "a perfect crystal, relaxed in PBEsol in VASP, 4 runs (1 to 12 atoms): 27 to 818 s each on 32 vCPUs (AMD EPYC, Intel Xeon).", "a perfect crystal, relaxed in RPBE in VASP, 4 runs (1 to 12 atoms): 27 to 925 s each on 32 vCPUs (AMD EPYC).", "a perfect crystal, relaxed in r²SCAN+rVV10 in VASP, 4 runs (1 to 12 atoms): 52 to 1,733 s each on 32 vCPUs (AMD EPYC, Intel Xeon).", "a reference gas, relaxed in r²SCAN in VASP, with its vibrations, 3 runs (2 to 8 atoms): 197 to 926 s each on 16 vCPUs (AMD EPYC).", "a reference gas, relaxed in PBEsol in VASP, with its vibrations, 3 runs (2 to 8 atoms): 131 to 347 s each on 16 vCPUs (AMD EPYC).", "a reference gas, relaxed in RPBE in VASP, with its vibrations, 3 runs (2 to 8 atoms): 90 to 338 s each on 16 vCPUs (AMD EPYC).", "a reference gas, relaxed in r²SCAN+rVV10 in VASP, with its vibrations, 3 runs (2 to 8 atoms): 550 to 2,376 s each on 16 vCPUs (AMD EPYC).", "single points in r²SCAN and r²SCAN+rVV10 in VASP, with Bader charges by critic2, and r²SCAN's levels on the fine mesh, 14 runs (127 to 129 atoms): 2,249 to 14,259 s each on 32 vCPUs (AMD EPYC, Intel Xeon).", "a PBEsol single point in VASP, on the coarse mesh, 14 runs (127 to 129 atoms): 578 to 1,342 s each on 16 vCPUs (AMD EPYC, Intel Xeon).", "a RPBE single point in VASP, on the coarse mesh, 14 runs (127 to 129 atoms): 612 to 1,481 s each on 16 vCPUs (AMD EPYC, Intel Xeon).", "a search for forms and paths with the learned potential PET-OMat-S 1.0, which only proposes structures (129 atoms): 1,291 s on 8 vCPUs (Intel Xeon).", "a search for forms and paths with the learned potential PET-MAD-S 1.6, which only proposes structures (129 atoms): 2,530 s on 8 vCPUs (AMD EPYC).", "the choice of the next runs, with any further paths from the learned potential PET-OMat-S 1.0, 7 runs: 2 to 3 s each on 4 vCPUs (AMD EPYC, Intel Xeon).", "a r²SCAN single point in VASP, to screen a proposed structure, 61 runs (127 to 129 atoms): 445 to 1,742 s each on 16 vCPUs (AMD EPYC, Intel Xeon).", "a r²SCAN relaxation in VASP, with the guest's force constants, 9 runs (128 to 129 atoms): 1,441 to 2,610 s each on 32 vCPUs (AMD EPYC, Intel Xeon).", "a r²SCAN search for a saddle in VASP, with the guest's force constants and a descent to its ends, 9 runs (129 atoms): 2,012 to 6,493 s each on 32 vCPUs (AMD EPYC, Intel Xeon).", "a r²SCAN search for a saddle in VASP, from an elastic band, with the guest's force constants and a descent to its ends, 2 runs (129 atoms): 4,690 to 12,566 s each on 32 vCPUs (Intel Xeon).", "PBEsol single points in VASP, with and without spin, 5 runs (128 to 129 atoms): 1,507 to 2,578 s each on 16 vCPUs (AMD EPYC).", "a search for single sites' forms with the learned potential PET-MAD-S 1.6, which only proposes structures, 3 runs (127 atoms): 409 to 637 s each on 4 vCPUs (AMD EPYC, Intel Xeon).", "a search for single sites' forms with the learned potential PET-OMat-S 1.0, which only proposes structures, 6 runs (127 atoms): 45 to 421 s each on 4 vCPUs (AMD EPYC, Intel Xeon).", "a r²SCAN relaxation in VASP, 4 runs (127 atoms): 893 to 1,610 s each on 32 vCPUs (AMD EPYC, Intel Xeon).", "a search for the guest's forms at a vacancy with the learned potential PET-OMat-S 1.0, which only proposes structures, 6 runs (128 atoms): 110 to 230 s each on 8 vCPUs (AMD EPYC, Intel Xeon).", "a search for the guest's forms at a vacancy with the learned potential PET-MAD-S 1.6, which only proposes structures, 3 runs (128 atoms): 105 to 328 s each on 8 vCPUs (AMD EPYC, Intel Xeon)."]}